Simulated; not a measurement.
{"subject": "Diffusion of H along the coincidence interface of Ru(0001) with Ta-terminated WC-type TaN(0001)", "series": ["Solutes and the host's own atoms diffusing along the coincidence interface of Ru(0001) with Ta-terminated WC-type TaN(0001), in which the moving element changes", "Diffusion of H along interfaces of Ru (hcp), in which the liner or cap changes"], "method": "Plane-wave PAW r²SCAN, at a cutoff of 510 eV, with no spin–orbit coupling, zero-point energy, tunnelling or entropy. The periodic cell has 187 sites and one defect, 10.8 Å from its images. Its size is fixed, as are the atoms at its second interface, 13.0 Å away through the Ru and 10.9 Å on the other side. The perfect crystal's cell has 96 sites, and meshes that are about as dense. A learned potential proposed the defect's forms and the hops between them, some of several atoms at once, from 4.5 Å into the Ru, where heights are negative, to 1.0 Å beyond the interface. The guest wasn't tried on the sites of the TaN or inside that, where it may lie lower. An optimiser of ours then relaxed on r²SCAN's forces the forms that might be lowest, and the forms and saddles of the lowest routes, aiming at 0.03 eV/Å, on 4 k-points and with a Gaussian smearing of 0.25 eV. Those runs had no spin. Hops in which atoms pass from site to site in a ring round the cell were left out. Each relaxed hop was traced from end to end, in steps that move no atom by more than about 0.7 Å, so a short one may have no points but its ends and its top. No frequencies were calculated. Each energy is a single point on 25 k-points, with a search for lower electronic states, extrapolated from a smearing of 0.15 eV. There the program solves a few k-points and interpolates to the rest, and the search's trials take a coarser mesh. The other methods are such single points on r²SCAN's deciding structures, on 25 k-points, scaled to their own volume of Ru: PBEsol (480 eV, lengths × 0.9954) and RPBE (480 eV, lengths × 1.0116). Lengths, charges and moments are r²SCAN's. A route is a chain of hops that carries H on without end, at least partly along the named direction, and its migration barrier is its highest point over that defect's lowest form. Each activation energy counts from the lowest state in its own cell, so where the interface binds the mover it can have a higher one than the crystal and still carry more. An activation energy adds the cost of forming that defect from the lowest state of H in the same cell, with the host's atoms taken from or given to the perfect crystal. H was made to travel only as an interstitial.", "known_errors": "In random cases without a gap, a second search, twice as hard and on another potential, changed the easiest direction's value by 0.03 eV on average (2% of the mean value), and by over 0.1 eV in 4 of 32, and the other direction's by 0.02 eV on average (1% of the mean value), and by over 0.1 eV in 3 of 32. In tests, mostly of metals' grain boundaries, a new search in a cell of about twice the area changed the easiest direction's value by 0.15 eV on average (8% of the mean value), and by over 0.1 eV in 7 of 12, and the other direction's by 0.13 eV on average (6% of the mean value), and by over 0.1 eV in 3 of 11. One ordered boundary or interface at 0 K isn't a real one, which is more disordered and has many routes.", "lab_check": "This sort missed its lab check, of activation energies along wires' interfaces. Differences between liners or caps were off by 0.39 eV, or 128% of their measured size. Real liners and caps are often amorphous, and ours are crystals.", "clean_interface": {"method": "r²SCAN", "surface_cells_of_wire_and_partner": [16, 13], "angle_between_their_shortest_lattice_vectors_deg": 13.9, "wire_strain_percent": 0, "partner_principal_strains_percent": [2.2, 2.2], "wire_thickness_A": 13.0, "partner_thickness_A": 10.9, "wire_atoms_in_a_full_layer": 16, "wire_atoms_added_at_the_interface": 0, "wires_outer_layers": [{"atoms": 16, "spacing_from_the_partners_first_layer_A": 2.29}], "pairs_across_the_interface": {"Ru-N": {"shortest_A": 3.73}, "Ru-Ta": {"shortest_A": 2.5, "within_3.79_A": {"pairs_per_nm2": 53.3, "mean_A": 3.03}}}, "work_of_separation_J_m2": 5.61, "work_of_parting_one_layer_within_the_wire_J_m2": 4.87, "found_by": "learned potentials' searches over translations and the number of the wire's atoms, with the lowest forms relaxed in r²SCAN. The orientation and termination were chosen, and the interface was kept sharp."}, "in_the_perfect_crystal": [{"defect": "H on a site", "searched": {"PET-MAD": {"starts": 5, "forms": 1}, "r²SCAN": {"forms": 1}}, "forms": [{"form": "A", "H": {"neighbours_A": {"Ru": [1.92, 1.93, 1.98, 1.98, 2.4]}, "next_atom_beyond_those_A": 3.05, "Voronoi_volume_A3": 11.5, "from_the_nearest_Ru_site_A": 1.4, "Bader_charge_e": -0.18}, "over_the_lowest_form_eV": {"r²SCAN": 0.0}}], "lowest_form_over_the_lowest_state_of_H_here_eV": {"r²SCAN": 2.39, "PBEsol": 2.6, "RPBE": 2.27}}, {"defect": "H as an interstitial", "searched": {"PET-MAD": {"starts": 23, "forms": 2, "paths": 16}, "r²SCAN": {"forms": 1, "paths": 1}}, "forms": [{"form": "A", "H": {"neighbours_A": {"Ru": [1.93, 1.93, 1.93, 1.93, 1.93, 1.93]}, "next_atom_beyond_those_A": 3.31, "Voronoi_volume_A3": 7.2, "Bader_charge_e": -0.23}, "over_the_lowest_form_eV": {"r²SCAN": 0.0}}], "lowest_form_over_the_lowest_state_of_H_here_eV": {"r²SCAN": 0.0, "PBEsol": 0.0, "RPBE": 0.0}, "main_hops": [{"hop": 1, "between_forms": ["A", "A"], "atoms_that_move_A": [["H", 2.13]], "H_at_the_top": {"neighbours_A": {"Ru": [1.67, 1.67, 1.67]}, "next_atom_beyond_those_A": 2.65, "Voronoi_volume_A3": 8.2, "Bader_charge_e": -0.23}, "top_over_its_two_ends_eV": {"r²SCAN": [0.52, 0.52]}, "top_over_the_lowest_form_eV": {"r²SCAN": 0.52}}], "lowest_route_in_any_direction": {"hops_in_a_repeat": 2, "repeat_A": 4.26, "highest_hop": 1, "migration_barrier_eV": {"r²SCAN": 0.52, "PBEsol": 0.58, "RPBE": 0.49}}}], "at_the_interface": [{"defect": "H on a site", "searched": {"PET-MAD": {"starts": 28, "forms": 16}, "r²SCAN": {"forms": 3}}, "forms": [{"form": "A", "H": {"height_A": -1.04, "neighbours_A": {"Ru": [1.81, 1.85, 2.35], "Ta": [2.12]}, "next_atom_beyond_those_A": 2.72, "Voronoi_volume_A3": 12.0, "from_the_nearest_Ru_site_A": 1.24, "Bader_charge_e": -0.31}, "over_the_lowest_form_eV": {"r²SCAN": 0.0}}, {"form": "B", "H": {"height_A": -1.66, "neighbours_A": {"Ru": [1.82, 1.87, 2.03, 2.25]}, "next_atom_beyond_those_A": 2.56, "Voronoi_volume_A3": 11.5, "from_the_nearest_Ru_site_A": 1.29, "Bader_charge_e": -0.19}, "over_the_lowest_form_eV": {"r²SCAN": 0.05}}], "lowest_form_over_the_lowest_state_of_H_here_eV": {"r²SCAN": 1.43, "PBEsol": 1.47, "RPBE": 1.35}}, {"defect": "H as an interstitial", "searched": {"PET-MAD": {"starts": 111, "forms": 48, "paths": 418}, "r²SCAN": {"forms": 10, "paths": 9, "further_tops_looked_at": 8}}, "forms": [{"form": "A", "H": {"height_A": 0.75, "neighbours_A": {"Ta": [1.89, 1.89, 1.89]}, "next_atom_beyond_those_A": 2.55, "Voronoi_volume_A3": 10.0, "Bader_charge_e": -0.59}, "over_the_lowest_form_eV": {"r²SCAN": 0.0}}, {"form": "B", "H": {"height_A": 0.25, "neighbours_A": {"Ru": [1.93, 2.17, 2.27], "Ta": [1.97, 1.97, 1.99]}, "next_atom_beyond_those_A": 2.91, "Voronoi_volume_A3": 8.7, "Bader_charge_e": -0.55}, "over_the_lowest_form_eV": {"r²SCAN": 0.19}}, {"form": "C", "H": {"height_A": 0.46, "neighbours_A": {"Ru": [1.89], "Ta": [1.9, 1.92, 1.95]}, "next_atom_beyond_those_A": 2.49, "Voronoi_volume_A3": 9.6, "Bader_charge_e": -0.61}, "over_the_lowest_form_eV": {"r²SCAN": 0.3}}, {"form": "D", "H": {"height_A": 0.53, "neighbours_A": {"Ru": [1.82], "Ta": [1.89, 1.9, 1.93]}, "next_atom_beyond_those_A": 2.68, "Voronoi_volume_A3": 9.4, "Bader_charge_e": -0.63}, "over_the_lowest_form_eV": {"r²SCAN": 0.38}}, {"form": "E", "H": {"height_A": 0.03, "neighbours_A": {"Ru": [1.86, 1.97], "Ta": [2.07, 2.09, 2.12]}, "next_atom_beyond_those_A": 2.42, "Voronoi_volume_A3": 9.2, "Bader_charge_e": -0.43}, "over_the_lowest_form_eV": {"r²SCAN": 0.4}}, {"form": "F", "H": {"height_A": -0.02, "neighbours_A": {"Ru": [1.84, 1.88, 2.15], "Ta": [2.1, 2.1, 2.2]}, "next_atom_beyond_those_A": 2.64, "Voronoi_volume_A3": 8.5, "Bader_charge_e": -0.39}, "over_the_lowest_form_eV": {"r²SCAN": 0.46}}, {"form": "G", "H": {"height_A": 0.28, "neighbours_A": {"Ru": [1.7], "Ta": [1.95, 1.97, 1.98]}, "next_atom_beyond_those_A": 2.37, "Voronoi_volume_A3": 9.0, "Bader_charge_e": -0.5}, "over_the_lowest_form_eV": {"r²SCAN": 0.65}}, {"form": "H", "H": {"height_A": 0.41, "neighbours_A": {"Ru": [1.65], "Ta": [1.91, 1.91, 1.91], "N": [2.26]}, "next_atom_beyond_those_A": 3.1, "Voronoi_volume_A3": 9.0, "Bader_charge_e": -0.53}, "over_the_lowest_form_eV": {"r²SCAN": 0.68}}], "lowest_form_over_the_lowest_state_of_H_here_eV": {"r²SCAN": 0.0, "PBEsol": 0.0, "RPBE": 0.0}, "main_hops": [{"hop": 1, "between_forms": ["D", "F"], "atoms_that_move_A": [["H", 1.67]], "H_at_the_top": {"height_A": 0.14, "neighbours_A": {"Ru": [1.7], "Ta": [1.91, 1.92]}, "next_atom_beyond_those_A": 2.25, "Voronoi_volume_A3": 9.1, "Bader_charge_e": -0.5}, "top_over_its_two_ends_eV": {"r²SCAN": [0.39, 0.31]}, "top_over_the_lowest_form_eV": {"r²SCAN": 0.77}}, {"hop": 2, "between_forms": ["G", "B"], "atoms_that_move_A": [["H", 1.65]], "H_at_the_top": {"height_A": 0.14, "neighbours_A": {"Ru": [1.68], "Ta": [1.91, 1.91]}, "next_atom_beyond_those_A": 2.29, "Voronoi_volume_A3": 8.9, "Bader_charge_e": -0.45}, "top_over_its_two_ends_eV": {"r²SCAN": [0.12, 0.58]}, "top_over_the_lowest_form_eV": {"r²SCAN": 0.77}}, {"hop": 3, "between_forms": ["C", "E"], "atoms_that_move_A": [["H", 1.83]], "H_at_the_top": {"height_A": 0.12, "neighbours_A": {"Ru": [1.69], "Ta": [1.85, 1.86]}, "next_atom_beyond_those_A": 2.4, "Voronoi_volume_A3": 9.5, "Bader_charge_e": -0.51}, "top_over_its_two_ends_eV": {"r²SCAN": [0.49, 0.39]}, "top_over_the_lowest_form_eV": {"r²SCAN": 0.79}}, {"hop": 4, "between_forms": ["H", "B"], "atoms_that_move_A": [["H", 1.71]], "H_at_the_top": {"height_A": 0.3, "neighbours_A": {"Ru": [1.62], "Ta": [1.81, 1.81]}, "next_atom_beyond_those_A": 2.42, "Voronoi_volume_A3": 9.0, "Bader_charge_e": -0.52}, "top_over_its_two_ends_eV": {"r²SCAN": [0.19, 0.68]}, "top_over_the_lowest_form_eV": {"r²SCAN": 0.87}}], "lowest_route_along_[2-1-10]": {"hops_in_a_repeat": 14, "repeat_A": {"[2-1-10]": 5.41, "[01-10]": 9.37}, "highest_hop": 4, "migration_barrier_eV": {"r²SCAN": 0.87, "PBEsol": 0.82, "RPBE": 0.79}}, "lowest_route_along_[01-10]": {"hops_in_a_repeat": 14, "repeat_A": {"[2-1-10]": 5.41, "[01-10]": 9.37}, "highest_hop": 4, "migration_barrier_eV": {"r²SCAN": 0.87, "PBEsol": 0.82, "RPBE": 0.79}}}], "result": {"in the perfect crystal": {"carried_in_r²SCAN_by": "H as an interstitial", "activation_energy_eV": {"r²SCAN": 0.52, "PBEsol": 0.58, "RPBE": 0.49}}, "along [2-1-10]": {"carried_in_r²SCAN_by": "H as an interstitial", "activation_energy_eV": {"r²SCAN": 0.87, "PBEsol": 0.82, "RPBE": 0.79}}, "along [01-10]": {"carried_in_r²SCAN_by": "H as an interstitial", "activation_energy_eV": {"r²SCAN": 0.87, "PBEsol": 0.82, "RPBE": 0.79}}, "segregation_energy_eV_negative_if_bound": {"r²SCAN": -0.56, "PBEsol": -0.43, "RPBE": -0.47}, "easiest_top_over_the_lowest_state_in_the_perfect_crystal_eV": {"r²SCAN": 0.31, "PBEsol": 0.39, "RPBE": 0.32}, "easiest_direction_less_the_perfect_crystal_eV": {"r²SCAN": 0.35, "PBEsol": 0.24, "RPBE": 0.3}, "agreement": "The methods agree on the sign. In r²SCAN, PBEsol and RPBE the activation energy is higher along the interface. They span 0.11 eV, or 31% of the largest.", "with_the_segregation_energy_counted": {"about": "That difference plus the segregation energy is the change in the activation energy of the flux of H, while it's dilute and in equilibrium with the perfect crystal. A strongly bound one soon fills its sites, and then gains less.", "easiest_direction_less_the_perfect_crystal_eV": {"r²SCAN": -0.21, "PBEsol": -0.19, "RPBE": -0.17}, "agreement": "The methods agree on the sign. In r²SCAN, PBEsol and RPBE that flux has a lower activation energy along the interface. They span 0.04 eV, or 19% of the largest."}, "log10_rates": {"about": "The common logarithm of (kT/h) exp(−E/kT), per second, with that activation energy as E. The prefactor is assumed, and entropies and correlation are left out, so it may be off by a few powers of ten.", "at_100_C": {"easiest direction": {"r²SCAN": 1.1, "PBEsol": 1.8, "RPBE": 2.2, "spread": 1.1}, "perfect crystal": {"r²SCAN": 5.9, "PBEsol": 5.1, "RPBE": 6.3, "spread": 1.2}}, "at_400_C": {"easiest direction": {"r²SCAN": 6.6, "PBEsol": 7.0, "RPBE": 7.2, "spread": 0.6}, "perfect crystal": {"r²SCAN": 9.3, "PBEsol": 8.8, "RPBE": 9.5, "spread": 0.7}}}}, "structures": {"of": "H as an interstitial, at the interface, relaxed in r²SCAN", "cell_A": [[10.8172, 0.0, 0.0], [-5.4086, 9.368, 0.0], [-5.4086, 3.1227, 23.8692]], "interface_at_z_A": 11.93, "symbols": "Ru Ru Ru Ru Ru Ru Ru Ru Ru Ru Ru Ru Ru Ru Ru Ru N N N N N N N N N N N N N Ta Ta Ta Ta Ta Ta Ta Ta Ta Ta Ta Ta Ta Ru Ru Ru Ru Ru Ru Ru Ru Ru Ru Ru Ru Ru Ru Ru Ru Ru Ru Ru Ru Ru Ru Ru Ru Ru Ru Ru Ru Ru Ru Ru Ru Ru Ru Ru Ru Ru Ru Ru Ru Ru Ru Ru Ru Ru Ru Ru Ru Ru Ru Ru Ru Ru Ru Ru Ru Ru Ru Ru Ru Ru Ru Ru Ru Ru Ru Ru Ru Ru Ru Ru Ru Ru Ru Ru Ru Ru Ru Ru Ru Ta Ta Ta Ta Ta Ta Ta Ta Ta Ta Ta Ta Ta N N N N N N N N N N N N N Ta Ta Ta Ta Ta Ta Ta Ta Ta Ta Ta Ta Ta N N N N N N N N N N N N N Ta Ta Ta Ta Ta Ta Ta Ta Ta Ta Ta Ta Ta H", "lowest_form_A": [[-4.06, 8.63, 0.07], [-0.05, 1.54, 0.07], [-1.35, 3.87, 0.1], [-2.65, 6.15, 0.1], [-1.39, 8.6, 0.1], [2.66, 1.69, 0.11], [1.4, 4.0, 0.1], [-0.0, 6.24, 0.09], [1.24, 8.59, 0.1], [5.3, 1.58, 0.25], [4.12, 3.98, 0.25], [2.72, 6.27, 0.1], [4.09, 8.56, 0.07], [8.02, 1.46, 0.11], [6.79, 3.8, 0.25], [5.54, 6.21, 0.11], [-4.16, 4.31, 20.25], [-6.24, 6.51, 20.22], [3.75, 3.62, 20.25], [2.49, 8.67, 20.22], [1.67, 5.8, 20.26], [0.85, 2.87, 20.22], [0.4, 10.81, 20.25], [-0.45, 7.92, 20.26], [-1.23, 5.02, 20.26], [-7.48, 11.51, 20.22], [-2.53, 10.08, 20.22], [-3.35, 7.19, 20.22], [-5.41, 9.37, 20.2], [-2.44, 3.79, 21.71], [-4.62, 5.99, 21.71], [5.4, 3.12, 21.71], [-6.66, 8.22, 21.67], [3.34, 5.36, 21.71], [-2.89, 11.74, 21.71], [-8.73, 10.37, 21.71], [1.23, 7.56, 21.71], [0.52, 4.52, 21.71], [-5.78, 11.02, 21.67], [-0.91, 9.58, 21.71], [-1.76, 6.65, 21.71], [-3.8, 8.86, 21.67], [-5.41, 9.37, 2.24], [-1.38, 2.3, 2.25], [-2.7, 4.66, 2.27], [-4.04, 7.05, 2.26], [-2.73, 9.41, 2.25], [1.32, 2.35, 2.26], [-0.0, 4.68, 2.22], [-1.36, 7.03, 2.22], [-0.03, 9.36, 2.27], [4.02, 2.37, 2.32], [2.71, 4.7, 2.27], [1.35, 7.03, 2.22], [2.71, 9.34, 2.26], [6.75, 2.3, 2.32], [5.45, 4.7, 2.32], [4.1, 7.02, 2.25], [4.06, 8.58, 4.37], [8.11, 1.54, 4.38], [6.76, 3.89, 4.41], [5.42, 6.26, 4.38], [-4.06, 8.6, 4.37], [-0.01, 1.56, 4.37], [-1.36, 3.89, 4.36], [-2.7, 6.25, 4.36], [-1.36, 8.59, 4.36], [2.68, 1.57, 4.38], [1.34, 3.9, 4.36], [-0.0, 6.24, 4.34], [1.35, 8.58, 4.36], [5.4, 1.56, 4.41], [4.06, 3.91, 4.41], [2.71, 6.25, 4.36], [2.71, 9.35, 6.54], [6.76, 2.34, 6.54], [5.41, 4.69, 6.54], [4.07, 7.02, 6.54], [-5.41, 9.37, 6.53], [-1.37, 2.33, 6.53], [-2.71, 4.69, 6.52], [-4.05, 7.04, 6.54], [-2.71, 9.38, 6.53], [1.33, 2.34, 6.54], [-0.02, 4.67, 6.5], [-1.35, 7.04, 6.5], [0.01, 9.37, 6.52], [4.05, 2.34, 6.54], [2.69, 4.67, 6.52], [1.37, 7.01, 6.5], [4.08, 8.56, 8.66], [8.11, 1.53, 8.67], [6.75, 3.91, 8.66], [5.44, 6.26, 8.67], [-4.05, 8.62, 8.66], [-0.03, 1.55, 8.66], [-1.4, 3.89, 8.62], [-2.7, 6.28, 8.62], [-1.34, 8.63, 8.62], [2.68, 1.58, 8.67], [1.31, 3.89, 8.62], [-0.0, 6.24, 8.56], [1.38, 8.56, 8.62], [5.42, 1.56, 8.66], [4.05, 3.89, 8.66], [2.73, 6.21, 8.62], [2.71, 9.24, 10.84], [6.72, 2.37, 10.81], [5.4, 4.64, 10.81], [4.09, 6.95, 10.82], [-5.41, 9.37, 10.84], [-1.44, 2.35, 10.82], [-2.76, 4.76, 10.76], [-3.96, 7.09, 10.83], [-2.66, 9.43, 10.82], [1.24, 2.39, 10.84], [-0.1, 4.71, 10.64], [-1.28, 7.09, 10.64], [0.09, 9.37, 10.77], [4.09, 2.36, 10.81], [2.66, 4.6, 10.77], [1.37, 6.92, 10.65], [-2.44, 3.8, 13.08], [-4.64, 5.99, 13.07], [5.4, 3.12, 13.09], [-6.65, 8.22, 13.09], [3.33, 5.36, 13.08], [2.54, 2.36, 13.07], [2.09, 10.39, 13.07], [1.26, 7.59, 13.08], [0.53, 4.47, 13.08], [-5.79, 11.01, 13.09], [-0.9, 9.57, 13.08], [-1.8, 6.67, 13.08], [-3.8, 8.87, 13.09], [-4.16, 4.31, 14.53], [4.58, 6.51, 14.56], [3.75, 3.61, 14.53], [2.5, 8.68, 14.56], [1.68, 5.79, 14.54], [0.85, 2.86, 14.56], [0.4, 10.81, 14.53], [-0.45, 7.93, 14.54], [-1.24, 5.01, 14.54], [-2.06, 2.15, 14.56], [-2.52, 10.08, 14.56], [-3.36, 7.19, 14.56], [-5.41, 9.37, 14.58], [-2.5, 3.84, 15.96], [-4.58, 6.0, 15.96], [5.4, 3.12, 15.96], [-6.66, 8.17, 15.96], [3.33, 5.29, 15.96], [2.5, 2.4, 15.96], [2.07, 10.33, 15.96], [1.24, 7.45, 15.95], [0.42, 4.57, 15.95], [-5.82, 11.05, 15.96], [-0.84, 9.61, 15.96], [-1.67, 6.72, 15.95], [-3.75, 8.88, 15.96], [-4.16, 4.32, 17.39], [-6.24, 6.48, 17.39], [3.74, 3.61, 17.39], [2.48, 8.65, 17.39], [1.66, 5.77, 17.39], [0.84, 2.89, 17.39], [0.4, 10.81, 17.39], [-0.43, 7.92, 17.39], [-1.25, 5.04, 17.39], [-7.49, 11.53, 17.39], [-2.5, 10.09, 17.39], [-3.33, 7.19, 17.39], [-5.41, 9.37, 17.39], [-2.49, 3.84, 18.83], [-4.58, 6.0, 18.83], [5.4, 3.12, 18.83], [-6.66, 8.17, 18.82], [3.33, 5.29, 18.83], [-2.91, 11.78, 18.83], [-8.75, 10.33, 18.83], [1.24, 7.45, 18.83], [0.42, 4.57, 18.83], [-5.82, 11.05, 18.82], [-0.85, 9.6, 18.83], [-1.67, 6.72, 18.83], [-3.75, 8.88, 18.82], [-0.0, 6.24, 12.68]], "top_of_the_easiest_route_A": [[-4.06, 8.63, 0.07], [-0.05, 1.54, 0.07], [-1.35, 3.87, 0.1], [-2.65, 6.15, 0.1], [-1.39, 8.6, 0.1], [2.66, 1.69, 0.11], [1.4, 4.0, 0.1], [-0.0, 6.24, 0.09], [1.24, 8.59, 0.1], [5.3, 1.58, 0.25], [4.12, 3.98, 0.25], [2.72, 6.27, 0.1], [4.09, 8.56, 0.07], [8.02, 1.46, 0.11], [6.79, 3.8, 0.25], [5.54, 6.21, 0.11], [-4.16, 4.31, 20.25], [-6.24, 6.51, 20.22], [3.75, 3.62, 20.25], [2.49, 8.67, 20.22], [1.67, 5.8, 20.26], [0.85, 2.87, 20.22], [0.4, 10.81, 20.25], [-0.45, 7.92, 20.26], [-1.23, 5.02, 20.26], [-7.48, 11.51, 20.22], [-2.53, 10.08, 20.22], [-3.35, 7.19, 20.22], [-5.41, 9.37, 20.2], [-2.44, 3.79, 21.71], [-4.62, 5.99, 21.71], [5.4, 3.12, 21.71], [-6.66, 8.22, 21.67], [3.34, 5.36, 21.71], [-2.89, 11.74, 21.71], [-8.73, 10.37, 21.71], [1.23, 7.56, 21.71], [0.52, 4.52, 21.71], [-5.78, 11.02, 21.67], [-0.91, 9.58, 21.71], [-1.76, 6.65, 21.71], [-3.8, 8.86, 21.67], [-5.42, 9.36, 2.24], [-1.38, 2.3, 2.25], [-2.7, 4.66, 2.27], [-4.04, 7.04, 2.26], [-2.73, 9.41, 2.25], [1.32, 2.35, 2.26], [-0.01, 4.68, 2.22], [-1.36, 7.03, 2.22], [-0.03, 9.36, 2.27], [4.01, 2.37, 2.32], [2.71, 4.7, 2.27], [1.35, 7.02, 2.22], [2.7, 9.33, 2.26], [6.75, 2.3, 2.32], [5.44, 4.7, 2.32], [4.1, 7.02, 2.25], [4.06, 8.57, 4.37], [8.11, 1.54, 4.38], [6.76, 3.89, 4.41], [5.42, 6.25, 4.38], [-4.06, 8.59, 4.37], [-0.02, 1.56, 4.37], [-1.36, 3.89, 4.36], [-2.7, 6.24, 4.36], [-1.37, 8.59, 4.36], [2.68, 1.57, 4.38], [1.34, 3.9, 4.36], [-0.01, 6.24, 4.34], [1.34, 8.57, 4.36], [5.39, 1.55, 4.41], [4.05, 3.91, 4.41], [2.7, 6.24, 4.36], [2.7, 9.35, 6.53], [6.76, 2.33, 6.54], [5.4, 4.69, 6.54], [4.06, 7.01, 6.52], [-5.42, 9.36, 6.52], [-1.38, 2.33, 6.53], [-2.72, 4.69, 6.52], [-4.06, 7.03, 6.53], [-2.71, 9.38, 6.52], [1.33, 2.34, 6.53], [-0.03, 4.67, 6.5], [-1.36, 7.04, 6.5], [0.0, 9.36, 6.52], [4.04, 2.33, 6.54], [2.69, 4.67, 6.52], [1.36, 7.01, 6.5], [4.05, 8.55, 8.63], [8.1, 1.52, 8.67], [6.74, 3.9, 8.66], [5.44, 6.25, 8.66], [-4.05, 8.6, 8.64], [-0.04, 1.56, 8.64], [-1.41, 3.88, 8.62], [-2.7, 6.28, 8.62], [-1.35, 8.63, 8.62], [2.67, 1.58, 8.66], [1.3, 3.88, 8.62], [-0.01, 6.24, 8.57], [1.38, 8.55, 8.62], [5.41, 1.56, 8.66], [4.04, 3.89, 8.66], [2.73, 6.2, 8.62], [2.7, 9.23, 10.82], [6.72, 2.37, 10.82], [5.39, 4.63, 10.82], [4.09, 6.94, 10.81], [-5.43, 9.34, 10.72], [-1.45, 2.34, 10.81], [-2.76, 4.76, 10.76], [-3.96, 7.09, 10.82], [-2.66, 9.43, 10.81], [1.24, 2.4, 10.81], [-0.14, 4.72, 10.68], [-1.26, 7.1, 10.67], [0.08, 9.36, 10.76], [4.09, 2.35, 10.82], [2.65, 4.59, 10.76], [1.37, 6.89, 10.68], [-2.44, 3.81, 13.07], [-4.62, 5.99, 13.07], [5.4, 3.12, 13.1], [-6.67, 8.21, 13.09], [3.34, 5.38, 13.07], [2.52, 2.37, 13.07], [2.1, 10.37, 13.07], [1.23, 7.56, 13.08], [0.53, 4.54, 13.08], [-5.81, 11.09, 13.14], [-0.91, 9.57, 13.07], [-1.73, 6.64, 13.08], [-3.73, 8.82, 13.14], [-4.16, 4.31, 14.53], [4.58, 6.52, 14.56], [3.75, 3.62, 14.53], [2.5, 8.68, 14.56], [1.67, 5.8, 14.53], [0.85, 2.88, 14.57], [0.4, 10.81, 14.53], [-0.44, 7.92, 14.53], [-1.22, 5.02, 14.54], [-2.06, 2.16, 14.57], [-2.52, 10.07, 14.57], [-3.34, 7.18, 14.57], [-5.41, 9.37, 14.58], [-2.49, 3.84, 15.96], [-4.58, 6.0, 15.96], [5.41, 3.12, 15.96], [-6.66, 8.17, 15.96], [3.33, 5.3, 15.95], [2.5, 2.41, 15.96], [2.07, 10.33, 15.96], [1.24, 7.45, 15.95], [0.42, 4.57, 15.96], [-5.82, 11.05, 15.97], [-0.84, 9.61, 15.96], [-1.66, 6.72, 15.96], [-3.75, 8.88, 15.97], [-4.16, 4.32, 17.39], [-6.24, 6.48, 17.39], [3.74, 3.61, 17.39], [2.48, 8.65, 17.39], [1.66, 5.77, 17.39], [0.84, 2.89, 17.4], [0.41, 10.81, 17.39], [-0.42, 7.92, 17.4], [-1.24, 5.04, 17.4], [-7.49, 11.53, 17.39], [-2.5, 10.09, 17.39], [-3.33, 7.19, 17.4], [-5.41, 9.37, 17.39], [-2.49, 3.84, 18.83], [-4.58, 6.0, 18.83], [5.41, 3.12, 18.83], [-6.66, 8.17, 18.82], [3.33, 5.29, 18.83], [-2.91, 11.78, 18.83], [-8.75, 10.33, 18.83], [1.24, 7.45, 18.83], [0.42, 4.57, 18.84], [-5.82, 11.05, 18.82], [-0.84, 9.6, 18.83], [-1.67, 6.72, 18.84], [-3.75, 8.88, 18.82], [-4.99, 9.76, 12.23]]}, "run_times": ["search for forms and paths on the learned potential PET-MAD, 12 runs (96 to 188 atoms): 2 to 1,496 s each on 8 vCPUs (AMD EPYC, Intel Xeon).", "search for forms and paths on the learned potential PET-MAD (188 atoms): 5,342 s on 16 vCPUs (AMD EPYC).", "r²SCAN relaxations of forms, paths and saddles in the DFT code, 26 runs (187 to 188 atoms): 182 to 3,349 s each on 16 vCPUs (AMD EPYC, Intel Xeon).", "r²SCAN single point, with a search for lower electronic states, in the DFT code, 3 runs (187 atoms): 1,473 to 2,965 s each on 16 vCPUs (AMD EPYC, Intel Xeon).", "PBEsol stresses of the perfect crystal, for its lattice, in the DFT code (2 atoms): 13 s on 16 vCPUs (AMD EPYC).", "PBEsol single point, with a search for lower electronic states, in the DFT code, 4 runs (187 to 188 atoms): 45 to 54 s each on one H100.", "RPBE stresses of the perfect crystal, for its lattice, in the DFT code (2 atoms): 13 s on 16 vCPUs (AMD EPYC).", "RPBE single point, with a search for lower electronic states, in the DFT code, 4 runs (187 to 188 atoms): 49 to 62 s each on one H100.", "r²SCAN single point, with a search for lower electronic states, in the DFT code, 12 runs (188 atoms): 90 to 109 s each on one H100.", "PBEsol single point, with a search for lower electronic states, in the DFT code (187 atoms): 732 s on 16 vCPUs (AMD EPYC).", "RPBE single point, with a search for lower electronic states, in the DFT code (187 atoms): 867 s on 16 vCPUs (AMD EPYC).", "r²SCAN relaxations of forms, paths and saddles in the DFT code, 3 runs (96 to 97 atoms): 325 to 997 s each on 8 vCPUs (AMD EPYC, Intel Xeon).", "r²SCAN single point, with a search for lower electronic states, in the DFT code, 4 runs (96 to 97 atoms): 584 to 987 s each on 8 vCPUs (AMD EPYC, Intel Xeon).", "PBEsol single point, with a search for lower electronic states, in the DFT code, 4 runs (96 to 97 atoms): 355 to 1,461 s each on 8 vCPUs (AMD EPYC, Intel Xeon).", "RPBE single point, with a search for lower electronic states, in the DFT code, 4 runs (96 to 97 atoms): 338 to 732 s each on 8 vCPUs (AMD EPYC, Intel Xeon)."]}